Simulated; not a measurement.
{"formula": "CsSb2Br7", "space_group": "P-1", "property": "effective masses", "method": {"name": "r²SCAN+rVV10 without spin–orbit coupling or phonons, as the bare bands' conductivity masses, averaged over each edge's carriers at 300 K", "program": "The DFT code and BoltzTraP2 26.3.1", "known_error": "We have no test on bands as narrow as its holes', whose masses depend strongly on the functional, and whose real carriers often hop as small polarons, while in our tests the electrons' masses of 12 semiconductors were 8% off HSE06's."}, "notes": ["A carrier's mass is the harmonic mean over directions.", "The distance to the next band is the least at one k-point, among the states within 0.1 eV of the edge.", "Spin–orbit coupling on its heavy atoms can change the masses markedly.", "Coordinates of k are in the reciprocal axes of the conventional cell.", "The remaining notes are on the crystal's structure and ground state.", "The gap of a halide in r²SCAN+rVV10 is typically 25 to 35% too narrow, by our tests.", "With spin–orbit coupling a gap in r²SCAN+rVV10 is usually too narrow, so it needn't be nearer the real one than the gap without."], "structure": {"cell": {"a": 7.534, "b": 9.423, "c": 10.447, "alpha": 77.68, "beta": 84.51, "gamma": 76.98}, "sites": [["Cs", "2i", 0.1077, 0.1499, 0.1826], ["Sb", "2i", 0.1895, 0.2913, 0.5633], ["Sb", "2i", 0.3696, 0.6496, 0.1203], ["Br", "2i", 0.0087, 0.7804, 0.1624], ["Br", "2i", 0.1187, 0.6436, 0.558], ["Br", "2i", 0.2338, 0.0156, 0.5558], ["Br", "2i", 0.2562, 0.4823, 0.9424], ["Br", "2i", 0.3802, 0.8651, 0.9249], ["Br", "2i", 0.3883, 0.3428, 0.3449], ["Br", "2i", 0.4588, 0.8066, 0.2835]], "relaxed_in": "r²SCAN+rVV10", "starting_structure": "a guess, made by putting other elements into another crystal's structure, and relaxing or resizing it with learned potentials"}, "values": {"electron_mass_mₑ": 2.2, "electron_masses_by_direction_mₑ": {"at 27° from [11−1]": 1.3, "at 10° from [101]": 2.5, "at 13° from the normal to the ac plane": 4.9}, "electron_density_of_states_mass_mₑ": 4.0, "effective_density_of_conduction_states_at_300_K_per_cm3": 2e+20, "conduction_bottom_at": "near k = (−0.42, 0.27, 0.32)", "distance_to_the_next_conduction_band_eV": 0.02, "hole_mass_mₑ": 3.8, "hole_masses_by_direction_mₑ": {"at 16° from [1−10]": 2.1, "at 16° from [11−1]": 4.8, "at 17° from c": 8.8}, "hole_density_of_states_mass_mₑ": 5.3, "effective_density_of_valence_states_at_300_K_per_cm3": 3e+20, "valence_top_at": "near k = (0.15, 0.25, −0.17)", "distance_to_the_next_valence_band_eV": 0.03}, "ground_state": {"method": "r²SCAN+rVV10", "program": "dft", "energy_above_hull_meV_per_atom": 0, "magnetic_order": "none"}, "run_times": {"this_property": ["r²SCAN+rVV10 single point with band energies, 7 runs (20 atoms, 12 k-points): from 8 s (bands at 42 k-points) to 88 s (bands at 320 k-points) on 16 vCPUs, summing to 4.6 min.", "BoltzTraP2, band interpolation and Boltzmann transport (20 atoms, 8 bands, 585 irreducible k-points): 29 s on 4 vCPUs (AMD EPYC).", "Together these used 75 vCPU-minutes."]}}